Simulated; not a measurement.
{"series": "Selective deposition: SiH₂I₂ [diiodosilane] on a layer of BuSH [butanethiol] on each surface", "what_changes": "the surface", "about": "These values are gathered from the members' own records, and the series may have further members that aren't given here. A pair of members is compared in the methods that have both. The methods disagree on it if two put it in opposite orders, each by more than any stated margin, and it's otherwise too close to tell if one is within that margin. Signs are counted likewise. A percentage is null where the mean size is within the margin. Agreement between methods doesn't show that they're right.", "quantities": [{"quantity": "the whole precursor's adsorption energy on the full layer, in eV", "methods_and_checks": ["Plane-wave PAW DFT on slabs in the DFT code. Learned potentials proposed the structures, r²SCAN+rVV10 converged them, and any other method is a single point on those. Energies have no zero-point terms. Each member has the fastest of its searched reactions, by transition-state theory at 250 °C and 10 Pa, so the sort can change along the series. A product can fall back until its by-product leaves, or until a further step uses it up, which is assumed to take a second. An H atom that splits off an arriving molecule on a metal is assumed not to return. The layer is one packing in a small periodic cell, on an ideal slab, and a missing molecule repeats in every cell. A real layer has a range of gaps, and boundaries and dirt, and can spread aside to make room. A co-reactant can also change it, as by hydrolysing a silane's remaining ligands. So these numbers don't say whether a real film grows. No barrier in a layer has been checked against a measurement. Forty cases on layers were searched again, from another seed and with twice the effort. In r²SCAN+rVV10, 76 bound states moved by 0.06 eV on average (5% of the binding), and three were lower by 0.2 to 0.9 eV. 126 reactions' tops moved by 0.15 eV (13% of their mean distance from the gas's level): 12 were lower by 0.2 to 1.3 eV, and 14 higher by 0.2 to 1.0. So the fastest rate at 250 °C moved over a hundredfold on 17 of 75 faces. Both searches share their potentials and their rules for sites, and can miss the same path. These are calculated steps on ideal slabs, and no forecast of whether or where a film grows, even where the methods agree. A rule that we built on such steps called 22 of 50 published cases of selective deposition rightly (44%), where always saying “no selectivity” gets 25."], "members": [{"member": "bare Cu(111)", "r²SCAN+rVV10": -0.29, "rev-vdW-DF2": -0.29, "optB88-vdW": -0.43}, {"member": "bare TiN(100)", "r²SCAN+rVV10": -0.29, "rev-vdW-DF2": -0.26, "optB88-vdW": -0.4}, {"member": "bare W(110)", "r²SCAN+rVV10": -0.31, "rev-vdW-DF2": -0.27, "optB88-vdW": -0.41}], "agreement": {"margin": 0.1, "all methods": {"on_each_member's_sign": {"agree": 3, "disagree": 0}, "on_each_pair's_order": {"agree": 0, "disagree": 0, "too_close_to_tell": 3}}, "rev-vdW-DF2 against r²SCAN+rVV10": {"on_each_member's_sign": {"agree": 3, "disagree": 0}, "on_each_pair's_order": {"agree": 0, "disagree": 0, "too_close_to_tell": 3}, "mean_difference": 0.0233, "mean_absolute_difference_as_percent_of_the_mean_size": 7.9, "mean_absolute_difference_in_changes_between_members_as_percent_of_their_mean_size": null}, "optB88-vdW against r²SCAN+rVV10": {"on_each_member's_sign": {"agree": 3, "disagree": 0}, "on_each_pair's_order": {"agree": 0, "disagree": 0, "too_close_to_tell": 3}, "mean_difference": -0.117, "mean_absolute_difference_as_percent_of_the_mean_size": 39.3, "mean_absolute_difference_in_changes_between_members_as_percent_of_their_mean_size": null}}}, {"quantity": "the energy of the fastest reaction's top on the full layer, from the reactants, in eV"}, {"quantity": "the whole precursor's adsorption energy on the layer with one molecule missing, in eV", "methods_and_checks": ["Plane-wave PAW DFT on slabs in the DFT code. Learned potentials proposed the structures, r²SCAN+rVV10 converged them, and any other method is a single point on those. Energies have no zero-point terms. Each member has the fastest of its searched reactions, by transition-state theory at 250 °C and 10 Pa, so the sort can change along the series. A product can fall back until its by-product leaves, or until a further step uses it up, which is assumed to take a second. An H atom that splits off an arriving molecule on a metal is assumed not to return. The layer is one packing in a small periodic cell, on an ideal slab, and a missing molecule repeats in every cell. A real layer has a range of gaps, and boundaries and dirt, and can spread aside to make room. A co-reactant can also change it, as by hydrolysing a silane's remaining ligands. So these numbers don't say whether a real film grows. No barrier in a layer has been checked against a measurement. Forty cases on layers were searched again, from another seed and with twice the effort. In r²SCAN+rVV10, 76 bound states moved by 0.06 eV on average (5% of the binding), and three were lower by 0.2 to 0.9 eV. 126 reactions' tops moved by 0.15 eV (13% of their mean distance from the gas's level): 12 were lower by 0.2 to 1.3 eV, and 14 higher by 0.2 to 1.0. So the fastest rate at 250 °C moved over a hundredfold on 17 of 75 faces. Both searches share their potentials and their rules for sites, and can miss the same path. These are calculated steps on ideal slabs, and no forecast of whether or where a film grows, even where the methods agree. A rule that we built on such steps called 22 of 50 published cases of selective deposition rightly (44%), where always saying “no selectivity” gets 25."], "members": [{"member": "bare Cu(111)", "r²SCAN+rVV10": -0.85, "rev-vdW-DF2": -0.67, "optB88-vdW": -0.9}, {"member": "bare TiN(100)", "r²SCAN+rVV10": -0.41, "rev-vdW-DF2": -0.38, "optB88-vdW": -0.55}, {"member": "bare W(110)", "r²SCAN+rVV10": -0.41, "rev-vdW-DF2": -0.38, "optB88-vdW": -0.56}], "agreement": {"margin": 0.1, "all methods": {"on_each_member's_sign": {"agree": 3, "disagree": 0}, "on_each_pair's_order": {"agree": 2, "disagree": 0, "too_close_to_tell": 1}}, "rev-vdW-DF2 against r²SCAN+rVV10": {"on_each_member's_sign": {"agree": 3, "disagree": 0}, "on_each_pair's_order": {"agree": 2, "disagree": 0, "too_close_to_tell": 1}, "mean_difference": 0.08, "mean_absolute_difference_as_percent_of_the_mean_size": 14.4, "mean_absolute_difference_in_changes_between_members_as_percent_of_their_mean_size": 34.1}, "optB88-vdW against r²SCAN+rVV10": {"on_each_member's_sign": {"agree": 3, "disagree": 0}, "on_each_pair's_order": {"agree": 2, "disagree": 0, "too_close_to_tell": 1}, "mean_difference": -0.113, "mean_absolute_difference_as_percent_of_the_mean_size": 20.4, "mean_absolute_difference_in_changes_between_members_as_percent_of_their_mean_size": 22.7}}}, {"quantity": "the energy of the fastest reaction's top on the layer with one molecule missing, from the reactants, in eV"}]}